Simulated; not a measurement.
{"series": "Adsorption of CFx on bare monoclinic ZrO₂(-111)", "what_changes": "the number of F", "about": "These values are gathered from the members' own records, and the series may have further members that aren't given here. A pair of members is compared in the methods that have both. The methods disagree on it if two put it in opposite orders, each by more than any stated margin, and it's otherwise too close to tell if one is within that margin. Signs are counted likewise. A percentage is null where the mean size is within the margin. Agreement between methods doesn't show that they're right.", "quantities": [{"quantity": "adsorption energy, in eV", "methods_and_checks": ["Plane-wave PAW DFT, with one adsorbate in a periodic slab's cell. A learned potential proposed the poses, r²SCAN+rVV10 relaxed the best, and the other functionals took its lowest structure, which they relaxed again on metals and left as it was elsewhere, so another form may be lower in them. Each value is for the lowest structure found in which the adsorbate stays whole, counted from the clean slab and the free adsorbate, and is negative for binding. A member that reacted in every start, or in effect in its lowest structure, is missing. Reactions weren't searched for and no barrier was calculated, so a member with no remark on a lower product may be only metastable too. Members can also differ in their cell, as each one's coverage shows, and unlike surfaces in their slab's thickness and in how fully they're ended."], "members": [{"member": "CF", "note": "0.8 per nm²; C bonded to the surface's Zr at 2.27 Å, with 1 Zr–O bond of the slab opened; the search also met a lower product of a reaction, at -4.04 eV in r²SCAN+rVV10; its class is unchecked against measurements", "r²SCAN+rVV10": -2.62, "rev-vdW-DF2": -2.51, "RPBE-D3": -2.29, "HSE06-D3": -2.71, "ωB97M-V": -2.29}, {"member": "CF2", "note": "0.8 per nm²; C bonded to the surface's Zr at 2.42 Å, with 1 C–F bond much stretched, with 1 Zr–O bond of the slab opened; the search also met a lower product of a reaction, at -3.34 eV in r²SCAN+rVV10; its class is unchecked against measurements; its own record has a doubt", "r²SCAN+rVV10": -2.13, "rev-vdW-DF2": -1.87, "RPBE-D3": -1.51, "HSE06-D3": -2.14, "ωB97M-V": -1.94}, {"member": "CF3", "note": "0.8 per nm²; C bonded to the surface's O at 1.29 Å; the search also met a lower product of a reaction, at -3.01 eV in r²SCAN+rVV10; its class is unchecked against measurements", "r²SCAN+rVV10": -1.57, "rev-vdW-DF2": -1.43, "RPBE-D3": -1.08, "HSE06-D3": -1.47, "ωB97M-V": -1.55}, {"member": "CF4", "note": "0.8 per nm²; F bonded to the surface's Zr at 2.67 Å; its class is unchecked against measurements", "r²SCAN+rVV10": -0.42, "rev-vdW-DF2": -0.26, "RPBE-D3": -0.13, "HSE06-D3": -0.29, "ωB97M-V": -0.41}], "agreement": {"margin": 0.05, "all methods": {"on_each_member's_sign": {"agree": 4, "disagree": 0}, "on_each_pair's_order": {"agree": 6, "disagree": 0}}, "rev-vdW-DF2 against r²SCAN+rVV10": {"on_each_member's_sign": {"agree": 4, "disagree": 0}, "on_each_pair's_order": {"agree": 6, "disagree": 0}, "mean_difference": 0.168, "mean_absolute_difference_as_percent_of_the_mean_size": 9.9, "mean_absolute_difference_in_changes_between_members_as_percent_of_their_mean_size": 6.6}, "RPBE-D3 against r²SCAN+rVV10": {"on_each_member's_sign": {"agree": 4, "disagree": 0}, "on_each_pair's_order": {"agree": 6, "disagree": 0}, "mean_difference": 0.432, "mean_absolute_difference_as_percent_of_the_mean_size": 25.7, "mean_absolute_difference_in_changes_between_members_as_percent_of_their_mean_size": 16.1}, "HSE06-D3 against r²SCAN+rVV10": {"on_each_member's_sign": {"agree": 4, "disagree": 0}, "on_each_pair's_order": {"agree": 6, "disagree": 0}, "mean_difference": 0.0325, "mean_absolute_difference_as_percent_of_the_mean_size": 4.9, "mean_absolute_difference_in_changes_between_members_as_percent_of_their_mean_size": 10.8}, "ωB97M-V against r²SCAN+rVV10": {"on_each_member's_sign": {"agree": 4, "disagree": 0}, "on_each_pair's_order": {"agree": 6, "disagree": 0}, "mean_difference": 0.138, "mean_absolute_difference_as_percent_of_the_mean_size": 8.2, "mean_absolute_difference_in_changes_between_members_as_percent_of_their_mean_size": 15.8}}}]}